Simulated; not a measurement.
{"title": "Diffusion of Au through C49 TiSi₂, as an interstitial", "series": ["Au in silicides, between the sites", "Guests in C49 TiSi₂, between the sites"], "method": "Plane-wave PAW DFT in our DFT code, in a neutral periodic cell of the ideal crystal, of fixed size, at 0 K, with no zero-point energy or spin–orbit coupling. The learned potential PET-OMat-S 1.0 proposed starting structures, and gives none of the values. r²SCAN relaxed them with quicker settings: a 2×2×2 k-mesh, a smearing of 0.2 eV, coarser grids, larger cores for a host's late metals, and plane waves that fade out around 390 eV. r²SCAN's energies are single points at those structures, on a 5×5×5 mesh (interpolated from a coarser one) with that cutoff at 450 eV and a search for lower electronic and magnetic states, and are extrapolated from a smearing of 0.1 eV to none. PBEsol, RPBE and optB86b-vdW gave single points on the coarse mesh, with spin only where r²SCAN has moments and with those structures stretched to each one's own lattice, and take r²SCAN's correction for the mesh.", "search": "The potential found 17 forms and tried 109 paths between them. r²SCAN then made 23 relaxations, screened the saddles that could matter by single points, and made 16 climbing-image elastic bands, from bent starts. No saddle's vibrations were calculated. The search lets the guest push out a host atom that stays near, but adds no other defect to the ideal crystal. This is diffusion through the perfect lattice, while in a real film grain boundaries are often much faster.", "definitions": "The migration barrier is the highest saddle of the lowest path found on which the guest can travel without end, over the defect's lowest form. The highest saddle over the guest's own element is the solution energy plus the barrier. The guest comes from face-centred cubic Au. A relaxation volume is by how much the defect would swell the crystal at a fixed shape (which the bulk modulus also assumes), and directions are on the conventional cell's three axes.", "known_errors": "Interstitials' barriers in compounds haven't been checked against measurements. In tests, a final mesh 1.6 times as dense moved 9 barriers by 0.01 eV on average (0.4% of their size, and 0.03 eV at most), and 21 vacancies' formation energies by 0.03 eV on average (1.4% of their size, and 0.13 eV at most). Cells of twice the size moved 14 barriers by 0.09 eV on average (3.0% of their size, and 0.39 eV at most), and 12 vacancies' formation energies by 0.07 eV on average (2.3% of their size, and 0.29 eV at most). VASP in our DFT code's place moved 7 barriers by 0.01 eV on average (0.3% of their size, and 0.02 eV at most), and 4 vacancies' formation energies by 0.01 eV on average (0.3% of their size, and 0.02 eV at most). The search can miss a lower path or form. Of 53 routes that a test searched again, twice as hard and with other potentials, 4 ended with a saddle or a resting form over 0.1 eV lower, and 2 with one that much higher, by up to 23% of the barrier. ", "host": {"name": "C49 TiSi₂", "structure": "ZrSi₂ type (C49)", "space_group": "Cmcm (63)", "r²SCAN lattice constants, Å": [3.527, 13.514, 3.565], "r²SCAN bulk modulus, GPa": 139, "supercell": "120 sites, at least 13.2 Å from their images", "formation energy, eV per atom": {"r²SCAN": -0.55, "PBEsol": -0.67, "RPBE": -0.52, "optB86b-vdW": -0.57}, "r²SCAN mean Bader charges, e": {"Ti": 1.25, "Si": -0.62}, "r²SCAN chemical potentials, in eV from the pure elements'": {"Ti-rich (where Si vacancies cost nothing)": {"Ti": -0.25, "Si": -0.71}, "Si-rich": {"Ti": -1.66, "Si": 0.0}}}, "values": {"migration barrier, eV": {"r²SCAN": 1.46, "PBEsol": 1.42, "RPBE": 1.31, "optB86b-vdW": 1.39}, "solution energy, eV": {"r²SCAN": 3.96, "PBEsol": 3.97, "RPBE": 3.75, "optB86b-vdW": 3.9}, "highest saddle over the guest's own element, eV": {"r²SCAN": 5.43, "PBEsol": 5.39, "RPBE": 5.06, "optB86b-vdW": 5.29}, "directions": "That barrier is for travel along [1 0 0] or any equivalent.", "migration barrier within the (0 1 0) plane or any equivalent, eV": {"r²SCAN": 1.47, "PBEsol": 1.43, "RPBE": 1.31, "optB86b-vdW": 1.39}, "migration barrier in all three dimensions (an upper bound), eV": {"r²SCAN": 2.88, "PBEsol": 2.8, "RPBE": 2.49, "optB86b-vdW": 2.47}, "agreement": "r²SCAN, PBEsol, RPBE and optB86b-vdW put the migration barrier from 1.31 to 1.46 eV, a spread of 10% of r²SCAN's value."}, "rates": {"about": "Each is log₁₀ of a rate in s⁻¹, as ν exp(−E/kT) with that functional's energy. ν is 5.2 THz, the frequency in a sine-shaped well of the limiting hop's r²SCAN height, length and mass. That leaves out the entropy and the number of equivalent hops, which can add two or more decades, and an error of 0.1 eV is 0.75 decades at 400 °C.", "one interstitial's passages over the highest saddle": {"100 °C": {"r²SCAN": -7.0, "PBEsol": -6.5, "RPBE": -4.9, "optB86b-vdW": -6.0}, "400 °C": {"r²SCAN": 1.8, "PBEsol": 2.1, "RPBE": 2.9, "optB86b-vdW": 2.3}, "800 °C": {"r²SCAN": 5.8, "PBEsol": 6.0, "RPBE": 6.6, "optB86b-vdW": 6.2}}}, "the lowest form, in r²SCAN": {"form": "The guest lies off the sites, 1.89 Å from the nearest.", "guest's nearest atoms' distances, Å": {"Si": [2.29, 2.31, 2.31, 2.32, 2.32], "Ti": [2.78, 2.88, 2.88, 2.88, 2.88]}, "guest's Bader charge, e": -2.72, "guest's Bader volume, Å³": 22.7, "guest's moment, μB": 0.0, "relaxation volume, Å³": 30.4, "atoms around the guest (x y z from it, Å)": "Si 0.00 2.29 0.00; Si 2.19 -0.72 0.00; Si -2.19 -0.72 0.00; Si 0.00 -0.75 -2.19; Si 0.00 -0.75 2.19; Ti 0.00 -2.78 0.00; Ti 1.79 1.30 -1.84; Ti -1.80 1.30 -1.84; Ti 1.79 1.30 1.84; Ti -1.80 1.30 1.84"}, "the highest saddle, in r²SCAN": {"on a hop in which": "an atom of Si moves 1.81 Å and an atom of Si moves 1.77 Å", "guest's nearest atoms' distances, Å": {"Si": [2.25, 2.42, 2.46, 2.69], "Ti": [2.63, 2.78, 2.86, 2.88]}, "guest's moment, μB": 0.0, "relaxation volume, Å³": 29.9, "atoms around the guest (x y z from it, Å)": "Si -2.05 0.60 -0.72; Si 1.63 0.04 1.79; Si 1.62 0.03 -1.85; Ti 1.66 -2.04 -0.07; Si -1.99 0.03 1.82; Ti -0.24 2.11 1.79; Ti -2.07 -1.97 -0.04; Ti -0.23 2.11 -1.94; Si 1.52 2.60 -0.07; Si -0.21 -2.50 1.71; Si -0.24 -2.45 -1.84; Si 3.34 0.06 -0.05; Si -1.97 2.88 -0.07"}, "path": {"about": "Energies here are r²SCAN's with the quicker settings, over form A, which is the lowest with the final ones. These hops can be repeated without end, and each round advances the guest by 3.53 Å along [1 0 0] on average.", "forms": {"A": {"energy, eV": 0.0, "form": "The guest lies off the sites, 1.89 Å from the nearest."}, "B": {"energy, eV": 0.42, "form": "The guest is on a site of Si, 0.25 Å from its centre. An atom of Si (2.3 Å from the guest) lies off the sites, 2.19 Å from an atom of Si."}, "C": {"energy, eV": 0.48, "form": "The guest is on a site of Si, 0.05 Å from its centre. An atom of Si (4.1 Å from the guest) lies off the sites, 2.21 Å from an atom of Si."}}, "hops": [{"from": "A", "to": "B", "in which": "the guest moves 1.72 Å and an atom of Si moves 1.67 Å", "top, eV": 1.1}, {"from": "B", "to": "C", "in which": "an atom of Si moves 1.81 Å and an atom of Si moves 1.77 Å", "top, eV": 1.45}, {"from": "C", "to": "C", "in which": "an atom of Si moves 1.72 Å and an atom of Si moves 1.72 Å", "top, eV": 1.25}, {"from": "C", "to": "B", "in which": "an atom of Si moves 1.81 Å and an atom of Si moves 1.77 Å", "top, eV": 1.45}, {"from": "B", "to": "A", "in which": "the guest moves 1.72 Å and an atom of Si moves 1.67 Å", "top, eV": 1.1}]}, "run_times": ["r²SCAN relaxation of the perfect supercell, in our DFT code (120 atoms): 64 s on 16 vCPUs (AMD EPYC).", "r²SCAN single points at the full cutoff, on the fine mesh with a search for lower electronic states, and on the coarse mesh, in our DFT code, 9 runs (120 to 121 atoms): 28 to 34 s each on one H100.", "single points in PBEsol, RPBE, optB86b-vdW, in our DFT code, 2 runs (120 to 121 atoms): 9 to 41 s each on one H100.", "relaxations of a reference crystal or molecule in each functional, in our DFT code, 8 runs (1 to 8 atoms): 6 to 66 s each on 8 vCPUs (AMD EPYC, Intel Xeon).", "a search for forms and paths with the learned potential PET-OMat-S 1.0, which only proposes structures (121 atoms): 1,074 s on 8 vCPUs (Intel Xeon).", "a stretch of the search for the lowest path, which is many r²SCAN relaxations and elastic bands, in our DFT code (121 atoms): 343 s on one H100."]}